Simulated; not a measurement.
{"material": "I-42d CdGeAs₂(101) on I-42m Cu₂HgSiTe₄(001)", "family": "junctions of semiconductors and insulators", "design": {"substrate": "Cu2HgSiTe4", "film": "CdGeAs2", "fit": 1}, "method": "One abrupt interface between two stoichiometric slabs in vacuum, at 0 K, with the film strained to the substrate. Indices are on the axes of each space group's standard setting. Each crystal was relaxed beforehand in r²SCAN+rVV10 in VASP. The learned potential PET-MAD ranked its faces and endings, and with D3 chose the arrangement, and but for magnetic metals and some other magnets set the film's thinning and inner displacements and each slab's far face, which DFT holds as they are. r²SCAN+rVV10 in our DFT code (PAW, 480 eV, dipole correction) relaxed up to 6 Å on each side of the interface, and the same atoms of each slab alone, for up to three pairs of endings. The values are those of the pair with the highest work of separation less the cost of its two cuts, which is the potential's less what the bare slabs gain in DFT. Band edges are those of the unstrained bulk crystals in HSE06, plus any spin–orbit shift from r²SCAN in VASP, lined up by the atoms' potentials in each slab's middle, and followed to the interface along any field there.", "check_against_measurements": {"summary": "The valence offsets were compared with published measurements on 103 pairs, whatever face was measured, and the conduction offsets on 40, many of them derived from measured gaps. They were 0.91 and 0.93 eV off (root mean square). Half of the valence offsets were within 0.38 eV, but 19 missed by over 1 eV, and the worst by 3.9 eV. Sorted afterwards, those with a face that is said to be made neutral by a partly filled plane, or with a warning of a field, did no better than predicting no change, and those with a gap of over 6 eV were about 1.2 eV off. The work and the dipole are unchecked. About a fifth of the library was added after this comparison: most of its magnets, ordered alloys and semimetals, every crystal of over 24 atoms, and those with Pr, Nd or a noble gas.", "properties": {"valence offset": {"bar": "missed, with a mean error in a change of 0.92 eV, against a bar of 0.35 and 1.76 for predicting no change", "least_change_taken_as_resolved": "0.95 eV"}, "conduction offset": {"bar": "missed, with a mean error in a change of 0.70 eV, against a bar of 0.35 and 1.42 for predicting no change", "least_change_taken_as_resolved": "0.95 eV"}}}, "warnings": ["Spin–orbit coupling may close or invert Cu₂HgSiTe₄'s gap, which these edges don't allow for, so they may be out by a few tenths of an eV.", "Nothing tests how far the two crystals would react in time, or whether this interface could be grown. Other faces, endings or oxygen contents can give very different values."], "caution": "Some of these results are doubtful; see the notes after them.", "substrate": {"formula": "Cu2HgSiTe4", "space_group": "I-42m", "lattice_lengths_A": [6.121, 6.121, 11.793], "face": "(001)", "cells_in_the_ending": 1, "outer_planes_before_relaxing": "Cu, Te₂ at 1.4 Å, HgSi at 2.9 Å (the cut goes through a plane of Cu₂, and leaves it partly filled, with Cu)", "on_the_relaxed_bare_face": "each element's outermost atom lies at a depth of 0.0 Å for Cu, 0.0 Å for Te, 1.6 Å for Hg and 1.7 Å for Si", "hse06_gap_eV": 0.69, "r2scan_rvv10_gap_without_spin_orbit_coupling_eV": 0.3, "spin_orbit_coupling_included": true, "bare_ionisation_energy_eV": 4.79, "bare_electron_affinity_eV": 4.1}, "film": {"formula": "CdGeAs2", "space_group": "I-42d", "lattice_lengths_A": [5.96, 5.96, 11.266], "face": "(101)", "cells_in_the_ending": 2, "outer_planes_before_relaxing": "Cd, As at 0.7 Å, Cd at 1.3 Å, As₂ at 2.1 Å", "on_the_relaxed_bare_face": "each element's outermost atom lies at a depth of 0.0 Å for As, 0.5 Å for Cd and 2.1 Å for Ge", "note": "The lattice lengths are the unstrained crystal's, and the bare levels the strained film's.", "hse06_gap_eV": 0.45, "r2scan_rvv10_gap_without_spin_orbit_coupling_eV": 0.15, "spin_orbit_coupling_included": true, "bare_ionisation_energy_eV": 4.87, "bare_electron_affinity_eV": 4.42}, "fit": "2 cells of CdGeAs₂(101) on 2 of Cu₂HgSiTe₄(001), with [010] along [100], in 74.9 Å² and 144 atoms; the film is strained by +2.7% and −3.9% in the plane and +0.1% along its normal", "values": {"valence_offset_eV": -0.18, "conduction_offset_eV": -0.42, "work_of_separation_J_per_m2": 0.51, "shortest_distance_across_A": 2.4, "interface_dipole_eV": -0.1, "alignment": "staggered (type II), with the lower conduction edge in CdGeAs₂ and the higher valence edge in Cu₂HgSiTe₄"}, "standard_errors": {"valence_offset_eV": 0.2, "conduction_offset_eV": 0.2, "interface_dipole_eV": 0.2}, "definitions": {"valence_offset_eV": "The film's valence edge less the substrate's.", "conduction_offset_eV": "The film's conduction edge less the substrate's.", "work_of_separation_J_per_m2": "The energy to part the interface into two relaxed slabs, with the film still strained.", "shortest_distance_across_A": "The shortest distance between an atom of the substrate and one of the film.", "interface_dipole_eV": "How far joining raises the film's levels against the substrate's, from where a common vacuum level puts them.", "standard_errors": "Rough allowances for tied endings, a field in a slab, charge in r²SCAN's bands or a semimetal's gap on the k-mesh. They aren't statistical, and leave out the method's own error."}, "search": ["the learned potential PET-MAD, with D3's dispersion, relaxed 32 placings, and has a work of separation of 0.51 J/m² for this one", "Cu₂HgSiTe₄ ends, before relaxing and in one cell of its face, in Cu, Te₂ at 1.4 Å, HgSi at 2.9 Å (the cut goes through a plane of Cu₂, and leaves it partly filled, with Cu)", "CdGeAs₂(101) is made neutral by a partly filled outer plane, and ends, before relaxing and in 2 cells of its face, in Cd, As at 0.7 Å, Cd at 1.3 Å, As₂ at 2.1 Å"], "other_endings": [], "bonding": "shortest distance across 2.40 Å (As–Cu, the film's atom first); contacts within 1.17 times their covalent radii and 0.7 Å of both atoms' shortest: As–Cu 2.7 per nm² at 2.40–2.41 Å, Cd–Cu 1.3 per nm² at 2.67 Å, Cd–Te 2.7 per nm² at 2.97–3.20 Å", "structure": {"cell_A": [[6.121, 0.0, 0.0], [0.0, 12.243, 0.0], [0.0, 0.0, 64.0]], "symbols": "Cu Te Te Hg Si Te Te Cu Cu Te Te Hg Si Te Te Cu Cu Te Te Hg Si Te Te Cu Cu Te Te Hg Si Te Te Cu Cu Te Te Hg Si Te Te Cu Cu Te Te Hg Si Te Te Cu Cu Te Te Hg Si Te Te Cu Cu Te Te Hg Si Te Te Cu Cd As Cd As As Ge Ge As As Ge Ge As As Cd Cd As As Cd Cd As As Ge Ge As As Ge Ge As As Cd Cd As As Cd Cd As As Ge Ge As As Ge Ge As As Cd Cd As As Cd Cd As As Ge Ge As As Ge Ge As As Cd Cd As As Cd Cd As As Ge Ge As As Ge Ge As As Cd As Cd", "substrate_atoms": 64, "positions_from_the_learned_potential_A": [[3.06, 0.05, 7.23], [1.2, 4.62, 7.26], [4.97, 1.53, 7.26], [3.05, 3.05, 8.75], [6.12, 12.24, 8.92], [4.69, 4.71, 10.47], [1.43, 1.41, 10.48], [6.12, 3.06, 11.82], [3.06, 6.12, 11.82], [4.46, 1.66, 13.18], [1.66, 4.46, 13.18], [0.0, 0.0, 14.77], [3.06, 3.06, 14.77], [1.66, 1.66, 16.37], [4.46, 4.46, 16.37], [3.06, 0.0, 17.72], [0.0, 3.06, 17.72], [1.4, 4.72, 19.07], [4.72, 1.4, 19.07], [3.06, 3.06, 20.67], [0.0, 0.0, 20.67], [4.72, 4.72, 22.27], [1.4, 1.4, 22.27], [6.12, 3.06, 23.62], [3.06, 6.12, 23.62], [4.47, 1.68, 24.98], [1.65, 4.49, 25.01], [0.11, 0.11, 26.57], [3.13, 3.14, 26.6], [1.79, 1.7, 28.19], [4.3, 4.56, 28.36], [0.09, 3.25, 29.33], [3.06, 6.17, 7.23], [1.2, 10.75, 7.26], [4.97, 7.65, 7.26], [3.05, 9.17, 8.75], [6.12, 6.12, 8.92], [4.69, 10.83, 10.47], [1.43, 7.53, 10.48], [6.12, 9.18, 11.82], [3.06, 12.24, 11.82], [4.46, 7.78, 13.18], [1.66, 10.58, 13.18], [0.0, 6.12, 14.77], [3.06, 9.18, 14.77], [1.66, 7.78, 16.37], [4.46, 10.58, 16.37], [3.06, 6.12, 17.72], [0.0, 9.18, 17.72], [1.4, 10.84, 19.07], [4.72, 7.52, 19.07], [3.06, 9.18, 20.67], [0.0, 6.12, 20.67], [4.72, 10.84, 22.27], [1.4, 7.52, 22.27], [6.12, 9.18, 23.62], [3.06, 12.24, 23.62], [4.5, 7.73, 24.95], [1.64, 10.57, 24.94], [6.03, 6.05, 26.71], [3.03, 9.1, 26.48], [1.78, 7.67, 28.14], [4.35, 10.62, 27.98], [0.43, 9.67, 28.84], [5.51, 8.15, 56.26], [3.56, 6.66, 56.77], [5.13, 4.96, 55.47], [3.85, 2.69, 55.24], [1.24, 9.37, 55.03], [5.27, 1.16, 54.09], [2.57, 7.33, 54.66], [1.15, 5.42, 53.97], [4.19, 11.32, 54.23], [2.48, 3.5, 53.36], [5.65, 9.61, 53.26], [1.06, 1.6, 52.76], [4.08, 7.79, 52.77], [2.66, 11.81, 52.07], [5.59, 5.8, 51.96], [3.84, 3.92, 51.35], [0.83, 10.07, 51.28], [5.62, 2.06, 50.68], [2.56, 8.18, 50.68], [4.05, 0.12, 49.85], [0.99, 6.24, 49.85], [5.59, 10.56, 49.35], [2.53, 4.44, 49.35], [1.16, 2.56, 48.69], [4.22, 8.68, 48.69], [2.52, 0.68, 48.03], [5.59, 6.8, 48.03], [0.99, 11.12, 47.52], [4.05, 4.99, 47.52], [2.56, 9.18, 46.7], [5.62, 3.05, 46.7], [3.84, 1.22, 46.05], [0.78, 7.34, 46.05], [5.62, 11.62, 45.4], [2.56, 5.5, 45.4], [4.05, 9.69, 44.58], [0.99, 3.56, 44.58], [5.59, 7.88, 44.08], [2.53, 1.76, 44.08], [1.16, 12.12, 43.41], [4.22, 6.0, 43.41], [2.52, 10.25, 42.75], [5.59, 4.13, 42.75], [0.99, 8.44, 42.25], [4.05, 2.32, 42.25], [2.56, 6.5, 41.42], [5.62, 0.38, 41.42], [3.84, 10.78, 40.78], [0.78, 4.66, 40.78], [5.62, 8.95, 40.13], [2.56, 2.82, 40.13], [4.05, 7.01, 39.3], [0.99, 0.89, 39.3], [5.59, 5.2, 38.8], [2.53, 11.33, 38.8], [1.16, 9.45, 38.14], [4.22, 3.33, 38.14], [2.52, 7.57, 37.47], [5.59, 1.45, 37.47], [0.99, 5.76, 36.97], [4.05, 11.88, 36.97], [2.56, 3.82, 36.15], [5.62, 9.94, 36.15], [3.9, 8.03, 35.54], [0.77, 2.0, 35.48], [5.72, 6.28, 34.74], [2.51, 0.12, 34.89], [4.09, 4.28, 34.01], [1.08, 10.31, 34.12], [5.55, 2.4, 33.46], [2.6, 8.48, 33.55], [1.1, 6.83, 32.55], [4.28, 0.42, 32.97], [2.25, 4.78, 32.58], [5.65, 10.72, 32.31], [0.92, 3.05, 31.58], [4.3, 8.75, 31.82], [2.44, 0.89, 31.23], [0.53, 11.57, 30.29], [2.63, 9.97, 30.3]], "relaxed_positions_A": [[3.06, 0.05, 7.23], [1.2, 4.62, 7.26], [4.97, 1.53, 7.26], [3.05, 3.05, 8.75], [6.12, 12.24, 8.92], [4.69, 4.71, 10.47], [1.43, 1.41, 10.48], [6.12, 3.06, 11.82], [3.06, 6.12, 11.82], [4.46, 1.66, 13.18], [1.66, 4.46, 13.18], [0.0, 0.0, 14.77], [3.06, 3.06, 14.77], [1.66, 1.66, 16.37], [4.46, 4.46, 16.37], [3.06, 0.0, 17.72], [0.0, 3.06, 17.72], [1.4, 4.72, 19.07], [4.72, 1.4, 19.07], [3.06, 3.06, 20.67], [0.0, 0.0, 20.67], [4.72, 4.72, 22.27], [1.4, 1.4, 22.27], [6.12, 3.06, 23.62], [3.06, 6.12, 23.62], [4.46, 1.69, 24.98], [1.65, 4.49, 25.01], [0.12, 0.13, 26.52], [3.13, 3.15, 26.6], [1.78, 1.71, 28.19], [4.33, 4.56, 28.36], [0.1, 3.26, 29.33], [3.06, 6.17, 7.23], [1.2, 10.75, 7.26], [4.97, 7.65, 7.26], [3.05, 9.17, 8.75], [6.12, 6.12, 8.92], [4.69, 10.83, 10.47], [1.43, 7.53, 10.48], [6.12, 9.18, 11.82], [3.06, 12.24, 11.82], [4.46, 7.78, 13.18], [1.66, 10.58, 13.18], [0.0, 6.12, 14.77], [3.06, 9.18, 14.77], [1.66, 7.78, 16.37], [4.46, 10.58, 16.37], [3.06, 6.12, 17.72], [0.0, 9.18, 17.72], [1.4, 10.84, 19.07], [4.72, 7.52, 19.07], [3.06, 9.18, 20.67], [0.0, 6.12, 20.67], [4.72, 10.84, 22.27], [1.4, 7.52, 22.27], [6.12, 9.18, 23.62], [3.06, 12.24, 23.62], [4.49, 7.73, 24.95], [1.63, 10.57, 24.93], [6.04, 6.05, 26.68], [3.01, 9.1, 26.48], [1.76, 7.66, 28.16], [4.37, 10.61, 27.98], [0.41, 9.64, 28.86], [5.54, 8.17, 56.26], [3.59, 6.67, 56.78], [5.16, 4.98, 55.48], [3.87, 2.71, 55.24], [1.26, 9.38, 55.03], [5.3, 1.18, 54.1], [2.6, 7.34, 54.66], [1.17, 5.44, 53.98], [4.22, 11.33, 54.23], [2.51, 3.51, 53.37], [5.67, 9.63, 53.27], [1.09, 1.61, 52.76], [4.11, 7.8, 52.77], [2.68, 11.82, 52.08], [5.62, 5.81, 51.96], [3.87, 3.93, 51.36], [0.85, 10.09, 51.29], [5.65, 2.07, 50.69], [2.59, 8.19, 50.69], [4.07, 0.13, 49.86], [1.01, 6.25, 49.86], [5.62, 10.57, 49.36], [2.55, 4.45, 49.36], [1.19, 2.57, 48.7], [4.25, 8.69, 48.7], [2.55, 0.69, 48.03], [5.61, 6.82, 48.03], [1.01, 11.13, 47.53], [4.07, 5.01, 47.53], [2.59, 9.19, 46.71], [5.65, 3.07, 46.71], [3.87, 1.23, 46.06], [0.81, 7.35, 46.06], [5.65, 11.64, 45.41], [2.59, 5.51, 45.41], [4.07, 9.7, 44.58], [1.01, 3.58, 44.58], [5.62, 7.89, 44.08], [2.55, 1.77, 44.08], [1.19, 12.14, 43.42], [4.25, 6.02, 43.42], [2.55, 10.26, 42.76], [5.61, 4.14, 42.76], [1.01, 8.45, 42.25], [4.07, 2.33, 42.25], [2.59, 6.51, 41.43], [5.65, 0.39, 41.43], [3.87, 10.8, 40.78], [0.81, 4.67, 40.78], [5.65, 8.96, 40.13], [2.59, 2.84, 40.13], [4.07, 7.02, 39.31], [1.01, 0.9, 39.31], [5.62, 5.22, 38.81], [2.55, 11.34, 38.81], [1.19, 9.46, 38.14], [4.25, 3.34, 38.14], [2.55, 7.58, 37.48], [5.61, 1.46, 37.48], [1.01, 5.77, 36.98], [4.07, 11.9, 36.98], [2.59, 3.83, 36.15], [5.65, 9.96, 36.15], [3.9, 8.04, 35.54], [0.79, 2.01, 35.48], [5.74, 6.3, 34.75], [2.53, 0.13, 34.9], [4.13, 4.29, 34.0], [1.09, 10.33, 34.11], [5.57, 2.39, 33.46], [2.61, 8.51, 33.55], [1.12, 6.83, 32.56], [4.28, 0.42, 32.95], [2.22, 4.76, 32.67], [5.66, 10.74, 32.31], [0.93, 3.04, 31.58], [4.3, 8.76, 31.82], [2.43, 0.87, 31.21], [0.5, 11.58, 30.27], [2.63, 10.01, 30.31]], "largest_force_eV_per_A": 0.051}, "notes_on_the_results": {"known_limit": "Our DFT code often warns that a k-mesh, which is shifted off Γ, lacks the crystal's symmetry. For 107 bulk crystals with that warning, the HSE06 gaps were within 0.1 eV of VASP's. Its effect on the slabs is untested. ", "warnings": ["Cu₂HgSiTe₄'s bare levels, and so the dipole, are those of its partly filled plane, and may be far from a real surface's. So may the line-up, where the crystals hardly bond.", "CdGeAs₂'s bare levels, and so the dipole, are those of its partly filled plane, and may be far from a real surface's. So may the line-up, where the crystals hardly bond.", "In r²SCAN's narrower gaps the two crystals' bands overlap, so charge that passes between them may make the offsets too small.", "Alone, the slab of Cu₂HgSiTe₄ has rearranged, moving an atom of Cu by 1.3 Å. Its bare levels are that slab's, and the work is measured against it."]}, "run_times": ["structure search with the learned potential PET-MAD and D3 (144 atoms): 406 s on 16 vCPUs (AMD EPYC).", "r²SCAN+rVV10 potentials and edges of a bulk crystal in our DFT code, 2 runs (8 atoms): 8 to 10 s each on 16 vCPUs (AMD EPYC).", "HSE06 band edges of a bulk crystal in our DFT code, 2 runs (8 atoms): 21 to 24 s each on 16 vCPUs (AMD EPYC).", "r²SCAN+rVV10 relaxation of a slab in our DFT code, 3 runs (64 to 144 atoms): 90 to 729 s each on 16 vCPUs (AMD EPYC, Intel Xeon).", "r²SCAN+rVV10 single point of a slab in our DFT code, 3 runs (64 to 144 atoms): 46 to 840 s each on 16 vCPUs (AMD EPYC, Intel Xeon)."]}